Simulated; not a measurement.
{"series": "Adsorption of SiH2Cl2 on α-Al₂O₃(1-102)", "what_changes": "how the surface is ended", "about": "These values are gathered from the members' own records, and the series may have further members that aren't given here. A pair of members is compared in the methods that have both. The methods disagree on it if two put it in opposite orders, each by more than any stated margin, and it's otherwise too close to tell if one is within that margin. Signs are counted likewise. A percentage is null where the mean size is within the margin. Agreement between methods doesn't show that they're right.", "quantities": [{"quantity": "adsorption energy, in eV", "methods_and_checks": ["Plane-wave PAW DFT, with one adsorbate in a periodic slab's cell. A learned potential proposed the poses, r²SCAN+rVV10 relaxed the best, and the other functionals took its lowest structure, which they relaxed again on metals and left as it was elsewhere, so another form may be lower in them. Each value is for the lowest structure found in which the adsorbate stays whole, counted from the clean slab and the free adsorbate, and is negative for binding. A member that reacted in every start, or in effect in its lowest structure, is missing. Reactions weren't searched for and no barrier was calculated, so a member with no remark on a lower product may be only metastable too. Members can also differ in their cell, as each one's coverage shows, and unlike surfaces in their slab's thickness and in how fully they're ended."], "members": [{"member": "bare α-Al₂O₃(1-102)", "note": "0.8 per nm²; Si bonded to the surface's O at 1.68 Å; its class is unchecked against measurements", "r²SCAN+rVV10": -2.23, "rev-vdW-DF2": -1.99, "RPBE-D3": -1.92, "HSE06-D3": -2.41, "ωB97M-V": -2.3}, {"member": "fluorinated α-Al₂O₃(1-102), with 8.2 terminal F and 8.2 bridging F per nm²", "note": "0.8 per nm²; Cl bonded to the surface's Al at 2.33 Å, with 2 Al–O and 1 Al–F bonds of the slab opened; counted from a metastable form of the clean slab; its class is unchecked against measurements", "r²SCAN+rVV10": -0.84, "rev-vdW-DF2": -0.71, "RPBE-D3": -0.63, "HSE06-D3": -0.82, "ωB97M-V": -0.88}, {"member": "hydroxylated α-Al₂O₃(1-102), with 4.1 terminal OH and 4.1 bridging OH per nm²", "note": "0.8 per nm²; Si bonded to the surface's O at 1.69 Å, hydrogen-bonded; counted from a metastable form of the clean slab; the search also met a lower product of a reaction, at -1.84 eV in r²SCAN+rVV10; its class is unchecked against measurements", "r²SCAN+rVV10": -1.63, "rev-vdW-DF2": -1.33, "RPBE-D3": -1.21, "HSE06-D3": -1.77, "ωB97M-V": -1.72}], "agreement": {"margin": 0.05, "all methods": {"on_each_member's_sign": {"agree": 3, "disagree": 0}, "on_each_pair's_order": {"agree": 3, "disagree": 0}}, "rev-vdW-DF2 against r²SCAN+rVV10": {"on_each_member's_sign": {"agree": 3, "disagree": 0}, "on_each_pair's_order": {"agree": 3, "disagree": 0}, "mean_difference": 0.223, "mean_absolute_difference_as_percent_of_the_mean_size": 14.3, "mean_absolute_difference_in_changes_between_members_as_percent_of_their_mean_size": 12.2}, "RPBE-D3 against r²SCAN+rVV10": {"on_each_member's_sign": {"agree": 3, "disagree": 0}, "on_each_pair's_order": {"agree": 3, "disagree": 0}, "mean_difference": 0.313, "mean_absolute_difference_as_percent_of_the_mean_size": 20.0, "mean_absolute_difference_in_changes_between_members_as_percent_of_their_mean_size": 15.1}, "HSE06-D3 against r²SCAN+rVV10": {"on_each_member's_sign": {"agree": 3, "disagree": 0}, "on_each_pair's_order": {"agree": 3, "disagree": 0}, "mean_difference": -0.1, "mean_absolute_difference_as_percent_of_the_mean_size": 7.2, "mean_absolute_difference_in_changes_between_members_as_percent_of_their_mean_size": 14.4}, "ωB97M-V against r²SCAN+rVV10": {"on_each_member's_sign": {"agree": 3, "disagree": 0}, "on_each_pair's_order": {"agree": 3, "disagree": 0}, "mean_difference": -0.0667, "mean_absolute_difference_as_percent_of_the_mean_size": 4.3, "mean_absolute_difference_in_changes_between_members_as_percent_of_their_mean_size": 3.6}}}]}